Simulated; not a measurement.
{"formula": "LaC2AtO6", "space_group": "C2/c", "property": "orbital make-up of the electronic states", "method": {"name": "r²SCAN, with Löwdin's projections of the states", "program": "our DFT code", "known_error": "In our tests on 61 crystals, our DFT code and VASP agreed within 0.05 eV on a centre and 1 point on a share nine times in ten, but another choice of orbitals often changes a share by 10 to 60% of itself, and typically moves a centre by 0.1 eV, or by 0.3 for an early metal's d and 0.7 for a metal's p."}, "notes": ["Our DFT code projects the states on free atoms' orbitals, made orthogonal by Löwdin's method, and our own script averages over energy, so counts and shares are approximate.", "A shell's centre is the mean energy of the middle 80% of its filled states, over all its element's atoms, and its marks are the means around their 10% and 90% points. Its count includes its share of the bonds, so a formally empty shell has one too.", "What a shell has below the lowest energy that is counted, as in the 2s bands of N, O and F, is left out, so its count can be short.", "Energies are from the valence-band top, and states are counted down to −12 eV. A shell may have gaps between its marks, so its centre is a mean and needn't be a level. Weight in a distant band can pull a mark far out, and the centre too.", "The shares of the highest filled and the lowest empty state are means over any states that are degenerate with them. Those within 0.3 eV can differ, since a flatter band nearby can outweigh that state.", "The rest of the states lies in shells that aren't named, such as most elements' outer s, or in no orbital, as between the atoms. Most metals' empty p shells aren't projected on, so their neighbours' counts and shares take in part of that weight.", "The d shell of La is wide enough to take in part of the neighbours' states, so its weight in the filled states can be too high.", "The f shell of La is empty in the free atom, so its count is mixed in from other states, and its weight in the filled states depends much on the projection.", "r²SCAN puts the empty f levels of La too low, so their share of the lowest empty states can be too high.", "These states are calculated without spin–orbit coupling, which would split At 6p.", "The remaining notes are on the crystal's structure and ground state.", "Nearly all the compounds of At from which the hull is built are copies of like elements' compounds, so a missing competing phase is likelier than usual.", "Spin–orbit coupling, left out unless a result names it, is strong in At. In our r²SCAN tests it raised four astatides' formation energies by 0.2 eV per At atom, lowered KAtF₄'s by as much, and narrowed the astatides' gaps by up to 0.9 eV.", "The gap in r²SCAN is typically 20 to 30% too narrow, by our tests.", "With spin–orbit coupling a gap in r²SCAN is usually too narrow, so it needn't be nearer the real one than the gap without."], "structure": {"cell": {"a": 9.696, "b": 9.48, "c": 7.992, "beta": 122.83}, "sites": [["La", "4e", 0, 0.075, 0.25], ["C", "8f", 0.2533, 0.141, 0.7748], ["At", "4e", 0, 0.603, 0.25], ["O", "8f", 0.1312, 0.0879, 0.6135], ["O", "8f", 0.1542, 0.2655, 0.2211], ["O", "8f", 0.2321, 0.4127, 0.0645]], "relaxed_in": "r²SCAN", "starting_structure": "a guess, made by putting other elements into another crystal's structure, with its cell estimated from like compounds, by learned potentials and a fit to DFT's volumes"}, "values": {"filled_shells": {"La 5d": {"electrons_per_atom": 1.0, "centre_eV": -4.64, "lower_mark_eV": -8.2, "upper_mark_eV": -1.7}, "La 4f": {"electrons_per_atom": 0.2, "centre_eV": -3.23, "lower_mark_eV": -7.2, "upper_mark_eV": -1.3}, "C 2p": {"electrons_per_atom": 1.4, "centre_eV": -6.62, "lower_mark_eV": -7.3, "upper_mark_eV": -6.1}, "At 6p": {"electrons_per_atom": 4.5, "centre_eV": -0.77, "lower_mark_eV": -4.9, "upper_mark_eV": -0.1}, "O 2p": {"electrons_per_atom": 4.6, "centre_eV": -3.87, "lower_mark_eV": -7.7, "upper_mark_eV": -1.5}}, "shares_within_0.3_eV_of_the_valence_band_top_percent": {"At 6p": 85, "O 2p": 13, "the rest": 1}, "shares_within_0.3_eV_of_the_conduction_band_bottom_percent": {"At 6p": 62, "O 2p": 19, "La 4f": 3, "La 5d": 3, "C 2p": 2, "the rest": 10}, "shares_of_the_highest_filled_state_percent": {"At 6p": 83, "O 2p": 15, "the rest": 1}, "shares_of_the_lowest_empty_state_percent": {"At 6p": 61, "O 2p": 20, "La 5d": 4, "La 4f": 3, "C 2p": 2, "the rest": 11}}, "ground_state": {"method": "r²SCAN", "program": "our DFT code", "energy_above_hull_meV_per_atom": 43, "magnetic_order": "none"}, "run_times": {"this_property": ["Our DFT code, r²SCAN single point with density of states (20 atoms, 4×4×4 k-mesh, 9×9×9 k-mesh for the density of states): 25 s on 16 vCPUs (AMD EPYC)."]}}